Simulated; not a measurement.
{"series": "Defects on a site of Ga in zinc-blende GaSb, at the charge 0", "what_changes": "the guest", "about": "These values are gathered from the members' own records, and the series may have further members that aren't given here. A pair of members is compared in the methods that have both. The methods disagree on it if two put it in opposite orders, each by more than any stated margin, and it's otherwise too close to tell if one is within that margin. Signs are counted likewise. A percentage is null where the mean size is within the margin. Agreement between methods doesn't show that they're right.", "quantities": [{"quantity": "the relaxation volume, in Å³", "methods_and_checks": ["Plane-wave PAW DFT, from supercells' stresses, with each method on its own lattice. Against measurements, and as a share of their mean size, HSE06 missed the volumes of 12 dopants in Si, Ge, GaAs and diamond by 20% on average, the pressure shifts of 16 levels in Si, Ge, GaAs and InP by 19%, and the traceless dipoles of 6 defects in Si and diamond by 26%, with every clear sign right. Most of those levels' shifts are largely the band's own. No other host was checked, and so no oxide or nitride."], "members": [{"member": "Cr on a site of Ga", "HSE06": 2.6, "DD-r²SCAN": 2.3, "r²SCAN": 1.7}, {"member": "Sb on a site of Ga", "HSE06": 24.1, "DD-r²SCAN": 24.8, "r²SCAN": 25.5}, {"member": "Sc on a site of Ga", "HSE06": 15.2, "DD-r²SCAN": 15.5, "r²SCAN": 15.4}, {"member": "Ti on a site of Ga", "HSE06": 8.0, "DD-r²SCAN": 8.1, "r²SCAN": 7.8}, {"member": "vanadium on a site of Ga", "HSE06": 3.2, "DD-r²SCAN": 3.3, "r²SCAN": 2.7}], "agreement": {"margin": 0.7, "all methods": {"on_each_member's_sign": {"agree": 5, "disagree": 0}, "on_each_pair's_order": {"agree": 9, "disagree": 0, "too_close_to_tell": 1}}, "DD-r²SCAN against HSE06": {"on_each_member's_sign": {"agree": 5, "disagree": 0}, "on_each_pair's_order": {"agree": 9, "disagree": 0, "too_close_to_tell": 1}, "mean_difference": 0.18, "mean_absolute_difference_as_percent_of_the_mean_size": 2.8, "mean_absolute_difference_in_changes_between_members_as_percent_of_their_mean_size": 4.0}, "r²SCAN against HSE06": {"on_each_member's_sign": {"agree": 5, "disagree": 0}, "on_each_pair's_order": {"agree": 9, "disagree": 0, "too_close_to_tell": 1}, "mean_difference": 0.0, "mean_absolute_difference_as_percent_of_the_mean_size": 6.0, "mean_absolute_difference_in_changes_between_members_as_percent_of_their_mean_size": 9.6}}}]}